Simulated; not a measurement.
{"material": "P-6m2 WN(0001) on P2₁/c Ba₂TiO₄(10-1)", "family": "metals on semiconductors and insulators", "design": {"substrate": "Ba2TiO4", "film": "WN", "fit": 1}, "method": "One abrupt interface between two stoichiometric slabs in vacuum, at 0 K, with the film strained to the substrate. Indices are on the axes of each space group's standard setting. Each crystal was relaxed beforehand in r²SCAN+rVV10 in VASP. The learned potential PET-MAD ranked its faces and endings, and with D3 chose the arrangement, and but for magnetic metals and some other magnets set the film's thinning and inner displacements and each slab's far face, which DFT holds as they are. r²SCAN+rVV10 in our DFT code (PAW, 480 eV, dipole correction) relaxed up to 6 Å on each side of the interface, and the same atoms of each slab alone, for up to three pairs of endings. The values are those of the pair with the highest work of separation less the cost of its two cuts, which is the potential's less what the bare slabs gain in DFT. Band edges are those of the unstrained bulk crystals in HSE06, plus any spin–orbit shift from r²SCAN in VASP, lined up by the atoms' potentials in each slab's middle, and followed to the interface along any field there.", "check_against_measurements": {"summary": "The barriers were compared with published measurements on 249 pairs, whatever face was measured and with a pair's two barriers related by its measured gap, and were 0.45 eV off for electrons and 0.53 for holes (root mean square), with the largest misses on wide gaps. Their differences between two substrates under one metal beat predicting none, though for electrons only narrowly without the gaps of over 5 eV, but those between two metals on one substrate didn't: they were 0.44 eV off against 0.38, though 70% of those measured at 0.2 eV or more had the right sign. The works were compared with those of 62 pairs, mostly from liquid drops on ceramics or glass and then raised by 28% (the median by which the solid metals' calculated surface energies exceed their liquids' measured surface tensions), and were 0.76 J/m² too high on average, most of all on nitrides, SiC and diamond, and their differences were worse than predicting none (1.04 against 0.54 J/m²). The dipole is unchecked. Where two metals' barriers were calculated to differ by 0.65 eV or more, the measured difference was typically a third of that, so a ranking of metals is the calculation's, and may not hold in real contacts. The 25 electron barriers that were calculated at 0.6 eV or less, with 1.5 eV or more for holes, were 0.5 eV too low on average. About a fifth of the library was added after this comparison: most of its magnets, ordered alloys and semimetals, every crystal of over 24 atoms, and those with Pr, Nd or a noble gas. Eleven electron barriers with those metals, seven of them Cr's, were then 0.77 eV off, or 0.43 without Cr on BN, which was 2.2 eV too low. Three more were stopped unfinished.", "properties": {"electron barrier": {"bar": "missed, with an error in a change of substrate of 0.63 eV, against a bar of 0.40 and 1.31 for predicting no change", "least_change_taken_as_resolved": "0.65 eV"}, "hole barrier": {"bar": "missed, with an error in a change of substrate of 0.80 eV, against a bar of 0.40 and 1.71 for predicting no change", "least_change_taken_as_resolved": "0.8 eV"}}, "failed": {"a barrier's change between two metals on one substrate": "an error of 0.44 eV, against a bar of 0.40 and 0.38 for predicting no change", "work of separation": "an error in a change of 1.04 J/m², against a bar of 0.45 and 0.54 for predicting no change"}}, "known_limit": "Against measurements of liquid metals on crystals with a gap, this method's works of separation did worse than predicting no change. They are those of ideal, clean faces, and can be many times the measured ones, above all on diamond, SiC and nitrides.", "warnings": ["Only those faces of Ba₂TiO₄ that have small cells were tried, so it may have one of lower energy.", "Nothing tests how far the two crystals would react in time, or whether this interface could be grown. Other faces, endings or oxygen contents can give very different values."], "caution": "Some of these results are doubtful; see the notes after them.", "substrate": {"formula": "Ba2TiO4", "space_group": "P2_1/c", "lattice_lengths_A": [6.095, 7.654, 11.82], "face": "(10-1)", "cells_in_the_ending": 1, "outer_planes_before_relaxing": "O₂, O₂ at 1.2 Å, Ba₄Ti₂ at 1.5 Å, O₂ at 1.8 Å (the cut goes through a plane of O₄, and leaves it partly filled, with O₂)", "on_the_relaxed_bare_face": "each element's outermost atom lies at a depth of 0.0 Å for O, 0.5 Å for Ba and 1.2 Å for Ti", "hse06_gap_eV": 5.76, "r2scan_rvv10_gap_without_spin_orbit_coupling_eV": 4.77, "spin_orbit_coupling_included": true, "bare_ionisation_energy_eV": 6.06, "bare_electron_affinity_eV": 0.3}, "film": {"formula": "WN", "space_group": "P-6m2", "lattice_lengths_A": [2.845, 2.845, 2.888], "face": "(0001)", "cells_in_the_ending": 1, "outer_planes_before_relaxing": "W, N at 1.4 Å, W at 2.9 Å", "on_the_relaxed_bare_face": "each element's outermost atom lies at a depth of 0.0 Å for W and 1.4 Å for N", "note": "The lattice lengths are the unstrained crystal's, and the bare levels the strained film's.", "bare_work_function_eV": 5.28}, "fit": "11 cells of WN(0001) on 1 of Ba₂TiO₄(10-1), with [41-50] along [010], in 80.3 Å² and 172 atoms; the film is strained by +4.8% and −0.6% in the plane and −1.4% along its normal", "values": {"electron_barrier_eV": 1.5, "hole_barrier_eV": 4.26, "work_of_separation_J_per_m2": 1.94, "shortest_distance_across_A": 2.07, "interface_dipole_eV": 3.48}, "standard_errors": {}, "definitions": {"electron_barrier_eV": "The substrate's conduction edge less the Fermi level.", "hole_barrier_eV": "The Fermi level less the substrate's valence edge.", "work_of_separation_J_per_m2": "The energy to part the interface into two relaxed slabs, with the film still strained.", "shortest_distance_across_A": "The shortest distance between an atom of the substrate and one of the film.", "interface_dipole_eV": "How far joining raises the film's levels against the substrate's, from where a common vacuum level puts them."}, "search": ["the learned potential PET-MAD, with D3's dispersion, relaxed 64 placings of 2 pairs of endings, and has a work of separation of 1.75 J/m² for this one", "Ba₂TiO₄ ends, before relaxing and in one cell of its face, in O₂, O₂ at 1.2 Å, Ba₄Ti₂ at 1.5 Å, O₂ at 1.8 Å (the cut goes through a plane of O₄, and leaves it partly filled, with O₂)", "WN ends, before relaxing and in one cell of its face, in W, N at 1.4 Å, W at 2.9 Å"], "other_endings": ["in the same DFT with WN ending in N, W at 1.4 Å, N at 2.9 Å, which ranks 0.58 J/m² behind: electron barrier 3.83 eV, hole barrier 1.94 eV, dipole +2.80 eV and work of separation 1.38 J/m², with a bare work function of 6.93 eV for WN and N–O nearest across (its joined cell's furthest atom, of O, moved 1.66 Å; less sure, for a rearranged joined cell and a rearranged bare slab)"], "bonding": "shortest distance across 2.07 Å (W–O, the film's atom first); contacts within 1.17 times their covalent radii and 0.7 Å of both atoms' shortest: W–O 10.0 per nm² at 2.07–2.22 Å, W–Ba 6.2 per nm² at 3.17–3.89 Å", "structure": {"cell_A": [[7.654, 0.0, 0.0], [0.0, 10.497, 0.0], [0.0, 0.0, 43.2]], "symbols": "O O O O Ba Ba Ti Ti Ba Ba O O O O O O O O Ba Ba Ti Ti Ba Ba O O O O O O O O Ba Ba Ti Ti Ba Ba O O O O O O O O Ba Ba Ti Ti Ba Ba O O O O O O O O Ba Ba Ti Ti Ba Ba O O O O O O O O Ba Ba Ti Ti Ba Ba O O O O N W N W N W N W N W N W N W N W N W N W N W N W N W N W N W N W N W N W N W N W N W N W N W N W N W N W N W N W N W N W N W N W N W N W N W N W N W N W N W N W N W N W N W N W", "substrate_atoms": 84, "positions_from_the_learned_potential_A": [[0.94, 0.41, 7.13], [4.83, 2.4, 7.25], [5.27, 5.27, 8.26], [3.7, 9.78, 7.85], [3.8, 7.31, 8.54], [6.05, 0.28, 8.07], [5.72, 3.52, 8.33], [1.97, 10.09, 8.34], [2.19, 2.6, 7.61], [0.02, 6.22, 8.78], [7.55, 3.46, 8.29], [1.31, 8.5, 8.92], [1.93, 0.83, 9.71], [5.3, 2.92, 10.0], [2.4, 5.77, 9.97], [5.89, 7.61, 10.04], [6.22, 10.44, 10.88], [7.56, 5.06, 11.2], [0.02, 2.29, 11.17], [4.98, 5.15, 11.34], [5.53, 8.81, 11.35], [1.67, 5.25, 11.54], [1.2, 8.9, 11.54], [3.81, 1.31, 11.55], [3.76, 8.92, 11.56], [2.44, 3.67, 11.99], [2.03, 6.48, 12.84], [6.31, 8.31, 12.94], [1.34, 0.73, 12.97], [5.62, 2.57, 13.07], [5.21, 5.36, 14.01], [3.91, 0.06, 14.27], [3.83, 7.77, 14.33], [6.45, 0.15, 14.37], [5.97, 3.74, 14.41], [2.14, 0.24, 14.54], [2.62, 3.82, 14.58], [0.0, 6.7, 14.62], [0.08, 3.91, 14.68], [1.38, 9.12, 14.94], [1.79, 1.41, 15.88], [5.17, 3.25, 15.98], [2.49, 6.16, 16.01], [5.86, 8.0, 16.11], [6.27, 0.29, 17.05], [7.57, 5.49, 17.31], [7.65, 2.7, 17.37], [5.03, 5.58, 17.42], [5.51, 9.17, 17.46], [1.69, 5.67, 17.58], [1.21, 9.25, 17.62], [3.82, 1.64, 17.66], [3.74, 9.34, 17.72], [2.44, 4.05, 17.98], [2.03, 6.84, 18.92], [6.31, 8.68, 19.02], [1.34, 1.09, 19.06], [5.62, 2.93, 19.15], [5.18, 5.7, 20.15], [3.92, 0.46, 20.42], [3.88, 8.1, 20.4], [6.44, 0.51, 20.49], [6.04, 4.1, 20.45], [2.14, 0.55, 20.56], [2.64, 4.22, 20.6], [0.02, 7.06, 20.73], [0.17, 4.32, 20.53], [1.46, 9.37, 20.82], [1.67, 1.55, 22.02], [5.36, 3.52, 22.03], [2.59, 6.66, 22.49], [5.74, 8.32, 22.5], [6.28, 0.48, 23.13], [0.06, 5.7, 23.17], [7.63, 2.96, 23.47], [5.09, 5.92, 23.4], [5.54, 9.49, 23.88], [1.66, 5.93, 23.91], [1.33, 9.53, 23.46], [3.88, 1.98, 23.5], [3.76, 9.94, 24.16], [2.36, 4.21, 24.11], [1.37, 7.38, 25.3], [6.98, 9.21, 25.26], [1.99, 5.85, 36.07], [0.33, 6.13, 34.98], [1.88, 5.74, 33.42], [0.23, 6.03, 32.09], [1.88, 5.75, 30.68], [0.31, 6.1, 29.21], [1.92, 5.73, 27.83], [0.09, 5.97, 26.46], [4.08, 3.95, 36.07], [2.42, 4.22, 34.98], [3.97, 3.83, 33.42], [2.32, 4.12, 32.09], [3.97, 3.82, 30.7], [2.36, 4.2, 29.25], [3.94, 3.87, 27.92], [2.37, 4.16, 26.22], [6.86, 4.9, 36.07], [5.2, 5.18, 34.98], [6.75, 4.78, 33.42], [5.1, 5.07, 32.09], [6.75, 4.78, 30.71], [5.13, 5.1, 29.27], [6.78, 4.81, 27.99], [5.17, 5.09, 26.56], [3.38, 1.08, 36.07], [1.72, 1.36, 34.98], [3.27, 0.97, 33.42], [1.62, 1.26, 32.09], [3.28, 0.97, 30.69], [1.71, 1.34, 29.26], [3.32, 0.94, 27.89], [1.63, 1.32, 26.52], [6.17, 2.04, 36.07], [4.5, 2.31, 34.98], [6.06, 1.92, 33.42], [4.41, 2.21, 32.09], [6.05, 1.91, 30.71], [4.43, 2.25, 29.24], [6.11, 1.96, 27.99], [4.48, 2.25, 26.57], [1.3, 2.99, 36.07], [7.29, 3.27, 34.98], [1.19, 2.87, 33.42], [7.19, 3.17, 32.09], [1.19, 2.87, 30.7], [7.27, 3.22, 29.26], [1.28, 2.97, 27.92], [7.21, 3.18, 26.58], [2.69, 8.72, 36.07], [1.03, 8.99, 34.98], [2.58, 8.6, 33.42], [0.93, 8.89, 32.09], [2.57, 8.59, 30.68], [0.99, 8.94, 29.21], [2.68, 8.7, 27.87], [1.04, 9.14, 26.53], [5.47, 9.67, 36.07], [3.81, 9.95, 34.98], [5.36, 9.55, 33.42], [3.71, 9.85, 32.09], [5.37, 9.54, 30.69], [3.79, 9.88, 29.25], [5.37, 9.58, 27.85], [3.71, 9.93, 26.26], [0.6, 0.13, 36.07], [6.59, 0.4, 34.98], [0.49, 0.01, 33.42], [6.5, 0.3, 32.09], [0.49, 0.0, 30.7], [6.51, 0.32, 29.25], [0.53, 0.12, 27.98], [6.58, 0.48, 26.48], [4.78, 6.81, 36.07], [3.11, 7.08, 34.98], [4.67, 6.69, 33.42], [3.02, 6.98, 32.09], [4.65, 6.69, 30.71], [3.04, 7.03, 29.21], [4.71, 6.71, 27.97], [3.21, 7.01, 26.43], [7.56, 7.76, 36.07], [5.9, 8.04, 34.98], [7.45, 7.65, 33.42], [5.8, 7.94, 32.09], [7.45, 7.64, 30.68], [5.86, 8.0, 29.22], [7.49, 7.67, 27.9], [5.72, 7.87, 26.44]], "relaxed_positions_A": [[0.94, 0.41, 7.13], [4.83, 2.4, 7.25], [5.27, 5.27, 8.26], [3.7, 9.78, 7.85], [3.8, 7.31, 8.54], [6.05, 0.28, 8.07], [5.72, 3.52, 8.33], [1.97, 10.09, 8.34], [2.19, 2.6, 7.61], [0.02, 6.22, 8.78], [7.55, 3.46, 8.29], [1.31, 8.5, 8.92], [1.93, 0.83, 9.71], [5.3, 2.92, 10.0], [2.4, 5.77, 9.97], [5.89, 7.61, 10.04], [6.22, 10.44, 10.88], [7.56, 5.06, 11.2], [0.02, 2.29, 11.17], [4.98, 5.15, 11.34], [5.53, 8.81, 11.35], [1.67, 5.25, 11.54], [1.2, 8.9, 11.54], [3.81, 1.31, 11.55], [3.76, 8.92, 11.56], [2.44, 3.67, 11.99], [2.03, 6.48, 12.84], [6.31, 8.31, 12.94], [1.34, 0.73, 12.97], [5.62, 2.57, 13.07], [5.21, 5.36, 14.01], [3.91, 0.06, 14.27], [3.83, 7.77, 14.33], [6.45, 0.15, 14.37], [5.97, 3.74, 14.41], [2.14, 0.24, 14.54], [2.62, 3.82, 14.58], [0.0, 6.7, 14.62], [0.08, 3.91, 14.68], [1.38, 9.12, 14.94], [1.79, 1.41, 15.88], [5.17, 3.25, 15.98], [2.49, 6.16, 16.01], [5.86, 8.0, 16.11], [6.27, 0.29, 17.05], [7.57, 5.49, 17.31], [7.65, 2.7, 17.37], [5.03, 5.58, 17.42], [5.51, 9.17, 17.46], [1.69, 5.67, 17.58], [1.21, 9.25, 17.62], [3.82, 1.64, 17.66], [3.74, 9.34, 17.72], [2.44, 4.05, 17.98], [2.03, 6.84, 18.92], [6.31, 8.68, 19.02], [1.34, 1.09, 19.06], [5.62, 2.93, 19.15], [5.18, 5.72, 20.1], [3.93, 0.46, 20.39], [3.89, 8.1, 20.45], [6.44, 0.52, 20.51], [6.03, 4.12, 20.44], [2.14, 0.55, 20.56], [2.63, 4.27, 20.67], [0.03, 7.06, 20.76], [0.16, 4.32, 20.51], [1.48, 9.37, 20.8], [1.68, 1.56, 22.0], [5.34, 3.56, 22.02], [2.6, 6.62, 22.46], [5.76, 8.36, 22.5], [6.25, 0.54, 23.07], [0.07, 5.71, 23.13], [7.63, 2.96, 23.43], [5.12, 5.95, 23.42], [5.54, 9.55, 23.88], [1.66, 5.93, 23.92], [1.32, 9.5, 23.45], [3.87, 2.0, 23.49], [3.74, 9.96, 24.16], [2.34, 4.18, 24.12], [1.32, 7.39, 25.23], [7.0, 9.23, 25.19], [2.03, 5.93, 36.07], [0.37, 6.2, 34.98], [1.92, 5.81, 33.42], [0.27, 6.1, 32.09], [1.92, 5.83, 30.67], [0.33, 6.16, 29.24], [1.92, 5.78, 27.79], [0.14, 5.99, 26.49], [4.12, 4.02, 36.07], [2.46, 4.3, 34.98], [4.01, 3.9, 33.42], [2.36, 4.19, 32.09], [4.02, 3.89, 30.71], [2.37, 4.25, 29.25], [3.94, 3.9, 27.93], [2.37, 4.2, 26.22], [6.9, 4.97, 36.07], [5.24, 5.25, 34.98], [6.79, 4.86, 33.42], [5.14, 5.15, 32.09], [6.79, 4.87, 30.72], [5.13, 5.15, 29.25], [6.79, 4.87, 27.99], [5.13, 5.11, 26.58], [3.42, 1.16, 36.07], [1.76, 1.43, 34.98], [3.31, 1.04, 33.42], [1.66, 1.33, 32.09], [3.29, 1.05, 30.68], [1.7, 1.39, 29.22], [3.34, 0.96, 27.84], [1.64, 1.34, 26.56], [6.21, 2.11, 36.07], [4.54, 2.39, 34.98], [6.09, 1.99, 33.42], [4.45, 2.29, 32.09], [6.08, 1.99, 30.71], [4.42, 2.28, 29.25], [6.13, 1.98, 27.97], [4.48, 2.25, 26.59], [1.33, 3.07, 36.07], [7.33, 3.34, 34.98], [1.22, 2.95, 33.42], [7.23, 3.24, 32.09], [1.21, 2.94, 30.69], [7.26, 3.25, 29.25], [1.32, 3.06, 27.86], [7.22, 3.22, 26.61], [2.73, 8.79, 36.07], [1.06, 9.07, 34.98], [2.62, 8.67, 33.42], [0.97, 8.97, 32.09], [2.59, 8.66, 30.69], [0.97, 8.96, 29.21], [2.69, 8.75, 27.87], [1.04, 9.09, 26.55], [5.51, 9.75, 36.07], [3.85, 10.02, 34.98], [5.4, 9.63, 33.42], [3.75, 9.92, 32.09], [5.39, 9.61, 30.68], [3.78, 9.95, 29.25], [5.38, 9.65, 27.87], [3.73, 9.94, 26.23], [0.64, 0.2, 36.07], [6.63, 0.48, 34.98], [0.53, 0.09, 33.42], [6.53, 0.38, 32.09], [0.54, 0.08, 30.7], [6.53, 0.35, 29.27], [0.51, 0.11, 27.94], [6.5, 0.41, 26.5], [4.81, 6.88, 36.07], [3.15, 7.16, 34.98], [4.7, 6.77, 33.42], [3.05, 7.06, 32.09], [4.69, 6.76, 30.68], [3.04, 7.07, 29.21], [4.71, 6.76, 27.89], [3.12, 7.04, 26.46], [7.6, 7.84, 36.07], [5.93, 8.11, 34.98], [7.49, 7.72, 33.42], [5.84, 8.01, 32.09], [7.49, 7.73, 30.71], [5.84, 8.03, 29.23], [7.46, 7.71, 27.93], [5.72, 8.01, 26.49]], "largest_force_eV_per_A": 0.07}, "notes_on_the_results": {"warnings": ["Ba₂TiO₄'s bare levels, and so the dipole, are those of its partly filled plane, and may be far from a real surface's. So may the line-up, where the crystals hardly bond.", "Alone, the slab of Ba₂TiO₄ has rearranged, moving an atom of Ba by 1.3 Å. Its bare levels are that slab's, and the work is measured against it."]}, "run_times": ["structure search with the learned potential PET-MAD and D3 (172 atoms): 577 s on 16 vCPUs (AMD EPYC).", "r²SCAN+rVV10 potentials and edges of a bulk crystal in our DFT code (28 atoms): 15 s on 16 vCPUs (AMD EPYC).", "HSE06 band edges of a bulk crystal in our DFT code (28 atoms): 9 s on 60 vCPUs (AMD EPYC).", "r²SCAN+rVV10 relaxation of a slab in our DFT code, 5 runs (84 to 172 atoms): 70 to 842 s each on 16 vCPUs (Intel Xeon).", "r²SCAN+rVV10 single point of a slab in our DFT code, 5 runs (84 to 172 atoms): 69 to 743 s each on 16 vCPUs (Intel Xeon)."]}